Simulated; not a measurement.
{"formula": "Ga2GeS4", "space_group": "Cccm", "property": "lattice thermal conductivity", "of": {"temperature_K": 300}, "method": {"name": "harmonic phonons by finite displacements in r²SCAN", "program": "Our DFT code for the forces and phonopy 4.13 for the interpolation, with our own scripts for the force constants and sums", "known_error": "In our tests of r²SCAN, 11 of 136 crystals with a measured structure had an imaginary mode, and in 7 crystals whose lowest mode was at 20i to 73i cm⁻¹, VASP's lay within 9 cm⁻¹ of it."}, "notes": ["Wavevectors q are in the reciprocal axes of the conventional cell.", "The remaining notes are on the crystal's structure and ground state.", "The gap in r²SCAN is typically 20 to 30% too narrow, by our tests."], "caution": "Some of these results are doubtful; see the notes after them.", "structure": {"cell": {"a": 6.009, "b": 9.912, "c": 9.918}, "sites": [["Ge", "4a", 0, 0, 0.25], ["Ga", "8l", 0.002, 0.2682, 0], ["S", "8k", 0.25, 0.25, 0.1741], ["S", "8l", 0.2237, 0.9224, 0]], "relaxed_in": "r²SCAN", "starting_structure": "a guess, made by putting other elements into a known structure and scaling its cell"}, "values": {"conductivity_W_per_m_K": null}, "ground_state": {"method": "r²SCAN", "program": "our DFT code", "energy_above_hull_meV_per_atom": 135, "magnetic_order": "none"}, "notes_on_the_results": {"notes": ["No conductivity was calculated, since the Boltzmann equation needs every phonon to be real.", "There are imaginary modes at 6 of the 6 wavevectors that were calculated. The lowest calculated mode is 131i cm⁻¹ at q = (0, 0, 1/2). It has 75% of its kinetic energy on Ge and 21% on S, and moves the atoms mostly along b. Ge moves furthest. So the crystal would distort at 0 K, unless zero-point motion prevents it. Heat can make such a structure stable, which harmonic phonons can't show.", "The remaining notes are on the crystal's structure and ground state.", "The crystal's relaxation moved far from the starting structure."]}, "run_times": {"this_property": ["Our DFT code, r²SCAN single point (14 atoms, 128 k-points): 21 s on 4 vCPUs (AMD EPYC).", "Our DFT code, r²SCAN single point, 57 runs: from 10 s (14 atoms, 128 k-points) to 40 s (28 atoms, 64 k-points) on 16 vCPUs (AMD EPYC), summing to 23 min.", "Our DFT code, r²SCAN DFPT permittivity and Born charges with their ground state (14 atoms, 48 k-points, 192-point k-mesh for the density and further k-points of its own for the field's response): 50 s on 16 vCPUs (AMD EPYC).", "phonopy, phonon spectrum and thermal properties from given force constants (14 atoms): 3 s on 4 vCPUs (AMD EPYC).", "phonopy, phonon density of states from given force constants (14 atoms): 2 s on 4 vCPUs (AMD EPYC).", "Together these used 6.4 vCPU-hours."]}}